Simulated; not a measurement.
{"formula": "Sc3Ir4Al8", "space_group": "Fm-3m", "property": "plasma frequency and Fermi velocity", "method": {"name": "r²SCAN", "program": "The DFT code and BoltzTraP2 26.3.1", "known_error": "In our tests on 28 metals, its plasma frequencies missed the measured ones by 13% in the median and were mostly too high, most of all in the magnets Fe and FeSn, at 1.7 and 2.6 times the measured."}, "notes": ["BoltzTraP2 interpolated the bands from 286 irreducible k-points. The sums over the Fermi surface are at 300 K, without spin–orbit coupling. The plasma frequency is Drude's, unscreened. All electrons are taken to have one mean free path λ, which isn't calculated. Correlations that make electrons heavier are left out."], "structure": {"cell": {"a": 12.344}, "sites": [["Sc", "24e", 0.211, 0, 0], ["Ir", "4a", 0, 0, 0], ["Ir", "4b", 0.5, 0.5, 0.5], ["Ir", "24d", 0, 0.25, 0.25], ["Al", "32f", 0.1641, 0.1641, 0.1641], ["Al", "32f", 0.3793, 0.3793, 0.3793]], "relaxed_in": "r²SCAN", "starting_structure": "a guess, made by putting other elements into another crystal's structure, and relaxing or resizing it with learned potentials"}, "values": {"plasma_frequency_eV": 2.2, "rms_fermi_velocity_1e5_m_per_s": 2.54, "resistivity_times_mean_free_path_1e-16_ohm_m2": 28.1}, "ground_state": {"method": "r²SCAN", "program": "dft", "energy_above_hull_meV_per_atom": 0, "magnetic_order": "none"}, "notes_on_the_results": {"notes": ["On their own k-mesh, these sums have 0.45 states per eV and atom at the Fermi level."]}, "run_times": {"this_property": ["r²SCAN single point with band energies, 9 runs (30 atoms, 5×5×5 k-mesh): from 9 s (bands at 22 k-points) to 69 s (bands at 320 k-points) on 16 vCPUs, summing to 5.1 min.", "BoltzTraP2, band interpolation and Boltzmann transport, 5 runs (30 atoms): from 3 s (10 bands, 16 irreducible k-points) to 5 s (11 bands, 286 irreducible k-points) on 4 vCPUs (Intel Xeon), summing to 17 s.", "Together these used 83 vCPU-minutes."]}}